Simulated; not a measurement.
{"reaction": "Rh(MeCp)(chd) + HCOOH → Rh(HCOO)(chd) + MeCpH", "what": "Protolysis in the gas: the HCOO of HCOOH takes the place of MeCp on Rh, and that leaves with its H.", "abbreviations": {"MeCpH": "1-methylcyclopentadiene, C6H8", "MeCp": "methylcyclopentadienyl, C6H7", "chd": "1,3-cyclohexadiene, C6H8", "HCOO": "formate"}, "about": "One reaction of two uncharged molecules in the gas. The first is a precursor for atomic layer or chemical vapour deposition, a fragment of one or the product of its earlier exchanges, and the other a co-reactant, etchant, by-product or radical that it may meet. Such reactions run where doses overlap, and are only analogues of those on a surface. The reaction was listed by rule, so the same pair may react faster in another way, and its molecules may never have been made. Each is taken as a monomer, though some, such as BH3 and many of Al's, dimerise. Formulas show which atoms are joined, and no multiple bonds.", "method": {"program": "PySCF 2.15.1, in Gaussian basis sets with density fitting. Elements beyond Kr have scalar-relativistic core potentials, and lighter ones no relativity.", "search": "The learned potential OrbMol-v2 searched each molecule's shapes, conformers and spins. It sought the path from random guesses with the bonds half made, and by drawing the free molecules together, and followed each saddle down on both sides. Isomers of one complex are taken to interconvert freely.", "structures": "The lowest few forms of each molecule and the lowest path's saddles were relaxed in ωB97X-D3(BJ), in def2-TZVP with def2-SVP on C and H. So were that path's intermediates, and the reactants' complex and the deepest one where the potential binds them by over 34 kJ/mol, in one whole spin. That functional also gave the harmonic vibrations (by finite differences), the dipoles, the Mayer bond orders and the Hirshfeld charges, whose free atoms are spherical, spin-restricted Hartree–Fock ones.", "energies": "Single points on those structures in def2-TZVPD, with no counterpoise correction. ωB97M-V is the main method, and each molecule has the spin that is lowest in it. Open shells are unrestricted, and so is a singlet saddle, pair's complex or molecule with a partly filled d shell, where ωB97X-D3(BJ) finds that lower. Those states were tested for stability only in that functional, from which the others start. The d⁰ molecules of Cr, Ru and Os were tested too, unless a doubt says otherwise, but are taken as open shells only where all four functionals prefer that by 8 kJ/mol or more, since exact exchange favours it. Other singlet molecules are restricted and untested. r²SCAN has no exact exchange, and usually puts barriers too low. Spin–orbit coupling is left out, but for the levels of free O, OH and halogen atoms, which are from separate first-order PBE0 runs in our DFT code.", "thermal_terms": "Ideal gases at 1 bar, of rigid rotors with unscaled harmonic vibrations, each in one conformer. The entropy of modes under about 100 cm⁻¹ is damped by Grimme's formula. All the methods share these terms.", "rates": "Transition-state theory from the free reactants over each saddle, with Eckart's tunnelling. That is in series with their meeting, as hard spheres 5 Å across, and with the products' parting, by detailed balance with such a meeting (or for a single product, with its falling apart at kT/h). They're forward rates, in the limit of high pressure, with any complex in a steady state. An error of 10 kJ/mol changes one eightfold at 300 °C. The shared entropies' error can be tenfold too, and isn't in the spread."}, "known_errors": ["Against measurements on small molecules, ωB97M-V missed three of our five marks. Its reaction enthalpies are off by 7 kJ/mol on average (8%) in 27 cases with no transition metal, which passed, and by 20 (24%) in 14 with one, which missed. Its 16 rates of abstraction are off threefold on average, which passed. Its 12 other rates are off twentyfold, and their changes between like cases by 106%, which missed. The worst are its only two of transition metals: Ti(NMe2)4 with NH3 is ten million times too slow, for no known reason, and Fe(CO)4 with H2, which changes spin, 20,000 times too fast. Its 20 activation energies are off by 7 kJ/mol (42%), which missed. In that order CCSD(T), which lacks that Ti case, is off by 6%, 16%, elevenfold, eightfold and 21%. Four more cases have no calculated rate. Nearly all the rates are of silanes and germanes, and none is of Mo, W, Ru, Rh or Ir, nor of an exchange between centres, a silylation, an addition to an oxo or a transfer of O.", "In 47 random cases with a rate, most of them small, a separate search from other random starts gave one over ten times higher in 1 (2%), by 300,000 times, and over ten times lower in 2.", "DFT refines only the potential's lowest saddle for a stage, unless that fails. "], "molecules": {"Rh(MeCp)(chd)": {"spin": "singlet", "reacting_bonds": ["Rh–C 2.20 Å, order 0.40; summed over that group's 5 donor atoms, 1.85"], "charges_e": ["Rh +0.33"], "dipole_D": 0.48, "symmetry_number": 1}, "HCOOH": {"spin": "singlet", "reacting_bonds": ["H–O 0.97 Å, order 0.95"], "dipole_D": 1.52, "symmetry_number": 1}, "Rh(HCOO)(chd)": {"spin": "singlet", "reacting_bonds": ["Rh–O 2.15 Å, order 0.39; summed over that group's 2 donor atoms, 0.77"], "charges_e": ["Rh +0.35"], "dipole_D": 2.93, "symmetry_number": 1}, "MeCpH": {"spin": "singlet", "reacting_bonds": ["H–C 1.11 Å, order 0.92"], "dipole_D": 0.74, "symmetry_number": 1}}, "reaction_enthalpy_at_298_K_kJ_mol": {"ωB97M-V": 93.4, "PW6B95-D3(BJ)": 96.4, "PBE0-D3(BJ)": 100.9, "r²SCAN-D4": 88.8, "range": "12.1 kJ/mol, 13% of their mean size", "signs": "agree"}, "of_which_zero_point_kJ_mol": -3.1, "reaction_entropy_at_298_K_J_mol_K": 18.8, "ωB97M-V_reaction_free_energy_at_1_bar_kJ_mol": {"100 °C": 86.4, "200 °C": 84.6, "300 °C": 82.9, "400 °C": 81.2}, "paths": [{"whole_spin": "singlet", "tries": 160, "path": "The lowest found. A lower one may exist.", "stages": [{"saddle_between": "the reactants' complex and the products' complex, by descents on the potential, whose saddle is like this one", "imaginary_mode_cm-1": "1526i", "enthalpy_over_the_free_reactants_at_298_K_kJ_mol": {"ωB97M-V": 112.6, "PW6B95-D3(BJ)": 114.9, "PBE0-D3(BJ)": 101.1, "r²SCAN-D4": 80.0, "range": "34.9 kJ/mol, 34% of their mean size", "signs": "agree"}, "of_which_zero_point_kJ_mol": -12.3, "entropy_at_298_K_J_mol_K": -170.0, "parting": ["Rh–C 2.29 Å, order 0.41; summed over that group's 5 donor atoms, 0.84", "H–O 1.23 Å, order 0.45"], "forming": ["Rh–O 2.15 Å, order 0.29; summed over that group's 2 donor atoms, 0.32", "H–C 1.43 Å, order 0.45"], "charge_on_the_first_reactants_atoms_e": 0.14, "structure_Å": "Rh 0.00 0.00 0.00; C 0.74 3.43 -3.22; H 0.82 2.60 -3.95; H 0.04 4.17 -3.66; H 1.73 3.90 -3.14; C 0.25 2.95 -1.89; C 0.98 2.92 -0.71; H 2.01 3.25 -0.59; C 0.17 2.35 0.33; H 0.41 2.34 1.39; C -1.08 2.01 -0.23; H -2.00 1.81 0.32; C -1.03 2.31 -1.65; H -1.94 2.55 -2.22; C 0.67 -1.75 0.93; H 1.73 -1.99 0.88; C 0.17 -0.80 1.89; H 0.84 -0.32 2.61; C -1.18 -0.39 1.69; H -1.52 0.46 2.29; C -2.25 -1.40 1.29; H -2.56 -1.96 2.18; H -3.13 -0.85 0.94; C -1.72 -2.34 0.19; H -1.89 -3.40 0.45; H -2.27 -2.17 -0.75; C -0.25 -2.11 -0.08; H 0.16 -2.62 -0.96; O 1.20 -0.08 -1.79; C 0.69 -0.14 -2.92; H 1.30 -0.56 -3.74; O -0.48 0.26 -3.24; H -0.79 1.12 -2.41"}], "lowest_complexes_found": [{"what": "the reactants' complex", "enthalpy_over_the_free_reactants_at_298_K_kJ_mol": {"ωB97M-V": -28.9, "PW6B95-D3(BJ)": -27.4, "PBE0-D3(BJ)": -29.1, "r²SCAN-D4": -30.4, "range": "3.0 kJ/mol, 10% of their mean size", "signs": "agree"}, "entropy_at_298_K_J_mol_K": -155.4, "parting": ["Rh–C 2.20 Å, order 0.39; summed over that group's 5 donor atoms, 1.88", "H–O 0.99 Å, order 0.90"], "forming": ["Rh–O 3.50 Å, order 0.00", "H–C 2.58 Å, order 0.03"], "charge_on_the_first_reactants_atoms_e": 0.06}]}], "rates": {"°C": [100, 200, 300, 400], "log10_rate_constant_cm3_per_molecule_and_s": {"ωB97M-V": [-30.6, -27.4, -25.2, -23.7], "PW6B95-D3(BJ)": [-30.9, -27.6, -25.4, -23.8], "PBE0-D3(BJ)": [-29.7, -26.6, -24.5, -23.1], "r²SCAN-D4": [-26.6, -24.1, -22.5, -21.3], "range": [4.3, 3.5, 2.9, 2.5]}, "ωB97M-V_log10_chance_per_collision": [-21.1, -18.0, -15.9, -14.3], "ωB97M-V_limited_at_300_°C_by": "a saddle", "ωB97M-V_tunnelling_factor_at_the_highest_saddle": [3.8, 2.3, 1.8, 1.5]}, "run_times": ["search over shapes, conformers and spins, with the learned potential OrbMol-v2 (28 atoms): 198 s on 16 vCPUs (AMD EPYC).", "ωB97X-D3(BJ) relaxations and vibrations, and single points in four functionals, in PySCF, 2 runs (19 to 28 atoms): 1,552 to 5,480 s each on 8 vCPUs (AMD EPYC).", "search over shapes, conformers and spins, with the learned potential OrbMol-v2, 3 runs (5 to 19 atoms): 21 to 148 s each on 4 vCPUs (AMD EPYC).", "ωB97X-D3(BJ) relaxations and vibrations, and single points in four functionals, in PySCF, 2 runs (5 to 14 atoms): 63 to 354 s each on 4 vCPUs (AMD EPYC).", "search for a reaction's path, with the learned potential OrbMol-v2, 2 runs (33 atoms): 2,097 to 2,373 s each on 16 vCPUs (AMD EPYC).", "ωB97X-D3(BJ) saddle search and vibrations, and single points in four functionals, in PySCF (33 atoms): 5,621 s on 16 vCPUs (AMD EPYC).", "ωB97X-D3(BJ) relaxation of a complex, its vibrations, and single points in four functionals, in PySCF (33 atoms): 5,086 s on 16 vCPUs (AMD EPYC)."]}